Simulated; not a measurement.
{"material": "Pnma Sr₂Sn(001) on P6₃/m LaBr₃(10-11)", "family": "junctions of semiconductors and insulators", "design": {"substrate": "LaBr3", "film": "Sr2Sn", "fit": 1}, "method": "One abrupt interface between two stoichiometric slabs in vacuum, at 0 K, with the film strained to the substrate. Indices are on the axes of each space group's standard setting. Each crystal was relaxed beforehand in r²SCAN+rVV10 in VASP. The learned potential PET-MAD ranked its faces and endings, and with D3 chose the arrangement, and but for magnetic metals and some other magnets set the film's thinning and inner displacements and each slab's far face, which DFT holds as they are. r²SCAN+rVV10 in our DFT code (PAW, 480 eV, dipole correction) relaxed up to 6 Å on each side of the interface, and the same atoms of each slab alone, for up to three pairs of endings. The values are those of the pair with the highest work of separation less the cost of its two cuts, which is the potential's less what the bare slabs gain in DFT. Band edges are those of the unstrained bulk crystals in HSE06, plus any spin–orbit shift from r²SCAN in VASP, lined up by the atoms' potentials in each slab's middle, and followed to the interface along any field there.", "check_against_measurements": {"summary": "The valence offsets were compared with published measurements on 103 pairs, whatever face was measured, and the conduction offsets on 40, many of them derived from measured gaps. They were 0.91 and 0.93 eV off (root mean square). Half of the valence offsets were within 0.38 eV, but 19 missed by over 1 eV, and the worst by 3.9 eV. Sorted afterwards, those with a face that is said to be made neutral by a partly filled plane, or with a warning of a field, did no better than predicting no change, and those with a gap of over 6 eV were about 1.2 eV off. The work and the dipole are unchecked. About a fifth of the library was added after this comparison: most of its magnets, ordered alloys and semimetals, every crystal of over 24 atoms, and those with Pr, Nd or a noble gas.", "properties": {"valence offset": {"bar": "missed, with a mean error in a change of 0.92 eV, against a bar of 0.35 and 1.76 for predicting no change", "least_change_taken_as_resolved": "0.95 eV"}, "conduction offset": {"bar": "missed, with a mean error in a change of 0.70 eV, against a bar of 0.35 and 1.42 for predicting no change", "least_change_taken_as_resolved": "0.95 eV"}}}, "warnings": ["Nothing tests how far the two crystals would react in time, or whether this interface could be grown. Other faces, endings or oxygen contents can give very different values."], "caution": "Some of these results are doubtful; see the notes after them.", "substrate": {"formula": "LaBr3", "space_group": "P6_3/m", "lattice_lengths_A": [7.973, 7.973, 4.515], "face": "(10-11)", "cells_in_the_ending": 1, "outer_planes_before_relaxing": "Br, Br at 0.4 Å, LaBr at 1.3 Å, LaBr at 2.1 Å", "on_the_relaxed_bare_face": "each element's outermost atom lies at a depth of 0.0 Å for Br and 1.5 Å for La", "hse06_gap_eV": 4.4, "r2scan_rvv10_gap_without_spin_orbit_coupling_eV": 3.61, "spin_orbit_coupling_included": true, "bare_ionisation_energy_eV": 7.69, "bare_electron_affinity_eV": 3.29}, "film": {"formula": "Sr2Sn", "space_group": "Pnma", "lattice_lengths_A": [8.388, 5.35, 10.078], "face": "(001)", "cells_in_the_ending": 1, "outer_planes_before_relaxing": "Sr, Sn at 0.7 Å, Sr at 1.1 Å, Sr at 2.6 Å", "on_the_relaxed_bare_face": "each element's outermost atom lies at a depth of 0.0 Å for Sr and 0.8 Å for Sn", "note": "The lattice lengths are the unstrained crystal's, and the bare levels the strained film's.", "hse06_gap_eV": 0.53, "r2scan_rvv10_gap_without_spin_orbit_coupling_eV": 0.47, "spin_orbit_coupling_included": true, "bare_ionisation_energy_eV": 2.66, "bare_electron_affinity_eV": 2.13}, "fit": "3 cells of Sr₂Sn(001) on 2 of LaBr₃(10-11), with [100] along [1-210], in 131.6 Å² and 170 atoms; the film is strained by +2.8% and −5.0% in the plane and +0.7% along its normal", "values": {"valence_offset_eV": 3.77, "conduction_offset_eV": -0.11, "work_of_separation_J_per_m2": 0.59, "shortest_distance_across_A": 2.89, "interface_dipole_eV": -1.27, "alignment": "between types I and II, as the two conduction edges are nearly level"}, "standard_errors": {}, "definitions": {"valence_offset_eV": "The film's valence edge less the substrate's.", "conduction_offset_eV": "The film's conduction edge less the substrate's.", "work_of_separation_J_per_m2": "The energy to part the interface into two relaxed slabs, with the film still strained.", "shortest_distance_across_A": "The shortest distance between an atom of the substrate and one of the film.", "interface_dipole_eV": "How far joining raises the film's levels against the substrate's, from where a common vacuum level puts them."}, "search": ["the learned potential PET-MAD, with D3's dispersion, relaxed 32 placings, and has a work of separation of 0.87 J/m² for this one", "LaBr₃ ends, before relaxing and in one cell of its face, in Br, Br at 0.4 Å, LaBr at 1.3 Å, LaBr at 2.1 Å", "Sr₂Sn ends, before relaxing and in one cell of its face, in Sr, Sn at 0.7 Å, Sr at 1.1 Å, Sr at 2.6 Å"], "other_endings": [], "bonding": "shortest distance across 2.89 Å (Sr–Br, the film's atom first); contacts within 1.17 times their covalent radii and 0.7 Å of both atoms' shortest: Sr–Br 8.4 per nm² at 2.89–3.39 Å, Sn–La 0.8 per nm² at 3.21 Å", "structure": {"cell_A": [[7.973, 0.0, 0.0], [0.0, 16.5, 0.0], [0.0, 0.0, 57.6]], "symbols": "Br Br Br La La Br Br Br Br Br Br La La Br Br Br Br Br Br La La Br Br Br Br Br Br La La Br Br Br Br Br Br La La Br Br Br Br Br Br La La Br Br Br Br Br Br La La Br Br Br Br Br Br La La Br Br Br Br Br Br La La Br Br Br Br Br Br La La Br Br Br Sr Sn Sr Sr Sn Sr Sr Sn Sr Sr Sn Sr Sr Sn Sr Sr Sn Sr Sr Sn Sr Sr Sn Sr Sr Sn Sr Sr Sn Sr Sr Sn Sr Sr Sn Sr Sr Sn Sr Sr Sn Sr Sr Sn Sr Sr Sn Sr Sr Sn Sr Sr Sn Sr Sr Sn Sr Sr Sn Sr Sr Sn Sr Sr Sn Sr Sr Sn Sr Sr Sn Sr Sr Sn Sr Sr Sn Sr Sr Sn Sr Sr Sn Sr Sr Sn Sr Sr Sn Sr", "substrate_atoms": 80, "positions_from_the_learned_potential_A": [[2.15, 4.46, 6.74], [0.5, 0.73, 6.85], [6.81, 5.68, 7.42], [4.01, 6.22, 8.26], [0.03, 3.1, 8.71], [4.86, 3.25, 8.96], [6.68, 0.31, 9.75], [1.84, 5.11, 10.21], [2.07, 1.53, 10.43], [5.3, 6.29, 10.98], [7.13, 3.33, 11.7], [3.99, 3.62, 11.9], [7.97, 0.47, 12.53], [4.83, 0.77, 12.72], [2.73, 6.06, 13.48], [1.88, 2.6, 13.92], [6.09, 7.29, 14.28], [5.25, 3.83, 14.72], [7.13, 0.86, 15.48], [3.99, 1.16, 15.67], [3.99, 6.25, 16.3], [0.85, 6.55, 16.5], [2.73, 3.59, 17.26], [1.88, 0.13, 17.69], [6.09, 4.82, 18.06], [5.25, 1.36, 18.5], [3.14, 6.64, 19.26], [0.0, 6.94, 19.45], [4.03, 3.73, 19.96], [0.92, 4.01, 20.18], [2.72, 1.16, 21.19], [5.88, 5.74, 21.61], [5.98, 2.24, 22.14], [1.1, 6.98, 22.33], [3.18, 4.14, 23.61], [0.12, 4.11, 22.99], [3.87, 1.11, 24.09], [0.82, 1.49, 24.5], [1.58, 7.88, 25.51], [7.86, 4.7, 25.91], [6.13, 12.71, 6.74], [4.48, 8.98, 6.85], [2.83, 13.93, 7.42], [0.02, 14.47, 8.26], [4.01, 11.35, 8.71], [0.87, 11.5, 8.96], [2.69, 8.56, 9.75], [5.83, 13.36, 10.21], [6.05, 9.78, 10.43], [1.31, 14.54, 10.98], [3.14, 11.58, 11.7], [0.0, 11.87, 11.9], [3.99, 8.72, 12.53], [0.85, 9.02, 12.72], [6.71, 14.31, 13.48], [5.86, 10.85, 13.92], [2.11, 15.54, 14.28], [1.26, 12.08, 14.72], [3.14, 9.11, 15.48], [0.0, 9.41, 15.67], [7.97, 14.5, 16.3], [4.83, 14.8, 16.5], [6.71, 11.84, 17.26], [5.86, 8.38, 17.69], [2.11, 13.07, 18.06], [1.26, 9.61, 18.5], [7.13, 14.89, 19.26], [3.99, 15.19, 19.45], [0.0, 12.03, 19.96], [4.83, 12.32, 20.29], [6.62, 9.33, 20.98], [1.9, 14.03, 21.41], [2.14, 10.49, 21.87], [5.23, 15.32, 22.48], [7.06, 12.4, 23.02], [3.98, 12.61, 23.15], [7.89, 9.55, 23.62], [4.96, 9.85, 24.35], [2.46, 14.93, 24.57], [1.59, 11.57, 25.28], [2.78, 7.09, 50.86], [1.15, 4.34, 50.02], [5.81, 4.33, 50.0], [0.24, 7.09, 48.33], [4.89, 7.09, 48.13], [2.89, 4.34, 47.19], [6.83, 4.34, 45.94], [0.96, 7.09, 45.09], [4.32, 7.09, 44.8], [1.69, 4.34, 43.29], [5.04, 4.34, 43.0], [7.14, 7.09, 42.15], [3.16, 7.09, 40.86], [1.06, 4.34, 40.01], [5.67, 4.34, 39.73], [0.34, 7.09, 38.21], [4.96, 7.09, 37.92], [2.85, 4.34, 37.08], [6.83, 4.34, 35.79], [0.96, 7.09, 34.94], [4.32, 7.09, 34.65], [1.69, 4.34, 33.14], [5.04, 4.34, 32.85], [7.14, 7.09, 32.0], [3.09, 7.06, 30.78], [1.03, 4.28, 29.88], [5.64, 4.28, 29.51], [0.16, 7.08, 28.05], [4.91, 7.09, 28.14], [3.06, 4.68, 26.74], [2.78, 12.59, 50.86], [1.15, 9.84, 50.02], [5.81, 9.83, 50.0], [0.24, 12.59, 48.33], [4.89, 12.59, 48.13], [2.89, 9.84, 47.19], [6.83, 9.84, 45.94], [0.96, 12.59, 45.09], [4.32, 12.59, 44.8], [1.69, 9.84, 43.29], [5.04, 9.84, 43.0], [7.14, 12.59, 42.15], [3.16, 12.59, 40.86], [1.06, 9.84, 40.01], [5.67, 9.84, 39.73], [0.34, 12.59, 38.21], [4.96, 12.59, 37.92], [2.85, 9.84, 37.08], [6.83, 9.84, 35.79], [0.96, 12.59, 34.94], [4.32, 12.59, 34.65], [1.69, 9.84, 33.14], [5.04, 9.84, 32.85], [7.14, 12.59, 32.0], [3.13, 12.59, 30.75], [1.12, 9.86, 29.9], [5.8, 9.84, 29.67], [0.23, 12.48, 27.91], [4.96, 12.6, 28.03], [3.35, 9.8, 27.07], [2.78, 1.59, 50.86], [1.15, 15.34, 50.02], [5.81, 15.33, 50.0], [0.24, 1.59, 48.33], [4.89, 1.59, 48.13], [2.89, 15.34, 47.19], [6.83, 15.34, 45.94], [0.96, 1.59, 45.09], [4.32, 1.59, 44.8], [1.69, 15.34, 43.29], [5.04, 15.34, 43.0], [7.14, 1.59, 42.15], [3.16, 1.59, 40.86], [1.06, 15.34, 40.01], [5.67, 15.34, 39.73], [0.34, 1.59, 38.21], [4.96, 1.59, 37.92], [2.85, 15.34, 37.08], [6.83, 15.34, 35.79], [0.96, 1.59, 34.94], [4.32, 1.59, 34.65], [1.69, 15.34, 33.14], [5.04, 15.34, 32.85], [7.14, 1.59, 32.0], [3.02, 1.62, 30.52], [1.01, 15.41, 29.89], [5.8, 15.41, 29.52], [0.11, 1.84, 27.51], [4.6, 1.63, 27.32], [3.07, 15.18, 27.38]], "relaxed_positions_A": [[2.15, 4.46, 6.74], [0.5, 0.73, 6.85], [6.81, 5.68, 7.42], [4.01, 6.22, 8.26], [0.03, 3.1, 8.71], [4.86, 3.25, 8.96], [6.68, 0.31, 9.75], [1.84, 5.11, 10.21], [2.07, 1.53, 10.43], [5.3, 6.29, 10.98], [7.13, 3.33, 11.7], [3.99, 3.62, 11.9], [7.97, 0.47, 12.53], [4.83, 0.77, 12.72], [2.73, 6.06, 13.48], [1.88, 2.6, 13.92], [6.09, 7.29, 14.28], [5.25, 3.83, 14.72], [7.13, 0.86, 15.48], [3.99, 1.16, 15.67], [3.99, 6.25, 16.3], [0.85, 6.55, 16.5], [2.73, 3.59, 17.26], [1.88, 0.13, 17.69], [6.09, 4.82, 18.06], [5.25, 1.36, 18.5], [3.14, 6.64, 19.26], [0.0, 6.94, 19.45], [4.01, 3.73, 20.08], [0.89, 4.0, 20.16], [2.7, 1.13, 21.1], [5.85, 5.78, 21.59], [5.99, 2.24, 22.07], [1.09, 7.0, 22.3], [3.15, 4.15, 23.43], [0.1, 4.14, 23.03], [3.84, 1.15, 24.12], [0.76, 1.51, 24.39], [1.61, 7.91, 25.47], [7.91, 4.76, 25.85], [6.13, 12.71, 6.74], [4.48, 8.98, 6.85], [2.83, 13.93, 7.42], [0.02, 14.47, 8.26], [4.01, 11.35, 8.71], [0.87, 11.5, 8.96], [2.69, 8.56, 9.75], [5.83, 13.36, 10.21], [6.05, 9.78, 10.43], [1.31, 14.54, 10.98], [3.14, 11.58, 11.7], [0.0, 11.87, 11.9], [3.99, 8.72, 12.53], [0.85, 9.02, 12.72], [6.71, 14.31, 13.48], [5.86, 10.85, 13.92], [2.11, 15.54, 14.28], [1.26, 12.08, 14.72], [3.14, 9.11, 15.48], [0.0, 9.41, 15.67], [7.97, 14.5, 16.3], [4.83, 14.8, 16.5], [6.71, 11.84, 17.26], [5.86, 8.38, 17.69], [2.11, 13.07, 18.06], [1.26, 9.61, 18.5], [7.13, 14.89, 19.26], [3.99, 15.19, 19.45], [-0.02, 12.03, 20.05], [4.82, 12.32, 20.29], [6.63, 9.34, 20.98], [1.87, 14.07, 21.39], [2.08, 10.51, 21.87], [5.21, 15.33, 22.45], [7.05, 12.43, 23.04], [3.96, 12.64, 23.28], [7.83, 9.58, 23.72], [4.86, 9.79, 24.17], [2.4, 14.98, 24.54], [1.6, 11.59, 25.25], [2.84, 7.13, 50.82], [1.21, 4.38, 49.98], [5.87, 4.36, 49.96], [0.3, 7.12, 48.29], [4.96, 7.12, 48.08], [2.95, 4.37, 47.14], [6.9, 4.38, 45.9], [1.02, 7.12, 45.04], [4.39, 7.12, 44.76], [1.75, 4.37, 43.24], [5.1, 4.38, 42.96], [7.21, 7.12, 42.11], [3.22, 7.12, 40.82], [1.12, 4.37, 39.97], [5.73, 4.37, 39.69], [0.4, 7.12, 38.17], [5.02, 7.12, 37.88], [2.92, 4.37, 37.03], [6.9, 4.38, 35.75], [1.02, 7.12, 34.9], [4.39, 7.12, 34.61], [1.75, 4.37, 33.09], [5.1, 4.38, 32.81], [7.21, 7.12, 31.96], [3.17, 7.1, 30.76], [1.09, 4.3, 29.81], [5.67, 4.28, 29.49], [0.23, 7.12, 28.06], [4.97, 7.12, 28.05], [3.1, 4.74, 26.72], [2.84, 12.63, 50.82], [1.21, 9.88, 49.98], [5.87, 9.86, 49.96], [0.3, 12.62, 48.29], [4.96, 12.62, 48.08], [2.95, 9.87, 47.14], [6.9, 9.88, 45.9], [1.02, 12.62, 45.04], [4.39, 12.62, 44.76], [1.75, 9.87, 43.24], [5.1, 9.88, 42.96], [7.21, 12.62, 42.11], [3.22, 12.62, 40.82], [1.12, 9.87, 39.97], [5.73, 9.87, 39.69], [0.4, 12.62, 38.17], [5.02, 12.62, 37.88], [2.92, 9.87, 37.03], [6.9, 9.88, 35.75], [1.02, 12.62, 34.9], [4.39, 12.62, 34.61], [1.75, 9.87, 33.09], [5.1, 9.88, 32.81], [7.21, 12.62, 31.96], [3.2, 12.62, 30.71], [1.19, 9.89, 29.85], [5.84, 9.87, 29.63], [0.29, 12.54, 27.93], [4.99, 12.63, 27.89], [3.4, 9.82, 27.02], [2.84, 1.63, 50.82], [1.21, 15.38, 49.98], [5.87, 15.37, 49.96], [0.3, 1.62, 48.29], [4.96, 1.62, 48.08], [2.95, 15.37, 47.14], [6.9, 15.38, 45.9], [1.02, 1.62, 45.04], [4.39, 1.62, 44.76], [1.75, 15.37, 43.24], [5.1, 15.38, 42.96], [7.21, 1.62, 42.11], [3.22, 1.62, 40.82], [1.12, 15.37, 39.97], [5.73, 15.37, 39.69], [0.4, 1.62, 38.17], [5.02, 1.62, 37.88], [2.92, 15.37, 37.03], [6.9, 15.38, 35.75], [1.02, 1.62, 34.9], [4.39, 1.62, 34.61], [1.75, 15.37, 33.09], [5.1, 15.38, 32.81], [7.21, 1.62, 31.96], [3.05, 1.64, 30.52], [1.06, 15.45, 29.83], [5.83, 15.47, 29.51], [0.22, 1.82, 27.5], [4.61, 1.67, 27.19], [3.13, 15.2, 27.33]], "largest_force_eV_per_A": 0.057}, "notes_on_the_results": {"warnings": ["The slab of LaBr₃ carries a field, by which its levels are put 0.17 eV lower at the interface than in its middle. The values are less sure for that.", "The joined cell has rearranged, moving an atom of Br in LaBr₃ by 3.1 Å, and another search could end elsewhere.", "The crystals have begun to react or mix, and the values include that. These atoms have lost at least half of their shortest bonds to their own crystal, and are bonded to the other: 2 Br of LaBr₃ (from La to Sr)."]}, "run_times": ["structure search with the learned potential PET-MAD and D3 (170 atoms): 409 s on 16 vCPUs (AMD EPYC).", "r²SCAN+rVV10 potentials and edges of a bulk crystal in our DFT code, 2 runs (8 to 12 atoms): 5 to 8 s each on 16 vCPUs (AMD EPYC).", "HSE06 band edges of a bulk crystal in our DFT code, 2 runs (8 to 12 atoms): 10 to 15 s each on 16 vCPUs (AMD EPYC, Intel Xeon).", "r²SCAN+rVV10 relaxation of a slab in our DFT code, 3 runs (80 to 170 atoms): 71 to 1,868 s each on 16 vCPUs (AMD EPYC).", "r²SCAN+rVV10 single point of a slab in our DFT code (170 atoms): 246 s on 60 vCPUs (AMD EPYC).", "r²SCAN+rVV10 single point of a slab in our DFT code, 2 runs (80 to 90 atoms): 55 to 138 s each on 16 vCPUs (AMD EPYC)."]}